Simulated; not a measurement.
{"formula": "Ni5Ga3", "space_group": "Pbam", "property": "plasma frequency and Fermi velocity", "method": {"name": "r²SCAN", "program": "The DFT code and BoltzTraP2 26.3.1", "known_error": "In our tests on 28 metals, its plasma frequencies missed the measured ones by 13% in the median and were mostly too high, most of all in the magnets Fe and FeSn, at 1.7 and 2.6 times the measured."}, "notes": ["BoltzTraP2 interpolated the bands from 198 irreducible k-points. The sums over the Fermi surface are at 300 K, without spin–orbit coupling. The plasma frequency is Drude's, unscreened. All electrons are taken to have one mean free path λ, which isn't calculated. Correlations that make electrons heavier are left out."], "values": {"plasma_frequency_eV": 3.23, "rms_fermi_velocity_1e5_m_per_s": 2.87, "resistivity_times_mean_free_path_1e-16_ohm_m2": 15.5, "lowest_plasma_frequency_eV": 3.07, "highest_plasma_frequency_eV": 3.35, "resistivity_times_mean_free_path_along_best_axis_1e-16_ohm_m2": 14.8, "resistivity_times_mean_free_path_along_worst_axis_1e-16_ohm_m2": 16.1}, "structure": {"cell": {"a": 4.998, "b": 9.887, "c": 3.722}, "sites": [["Ni", "2a", 0, 0, 0], ["Ni", "4g", 0.0631, 0.2546, 0], ["Ni", "4h", 0.2022, 0.6122, 0.5], ["Ga", "2c", 0, 0.5, 0], ["Ga", "4h", 0.1838, 0.8593, 0.5]], "relaxed_in": "r²SCAN", "starting_structure": "a guess, made by putting other elements into another crystal's structure, and relaxing or resizing it with learned potentials"}, "ground_state": {"method": "r²SCAN", "program": "dft", "energy_above_hull_meV_per_atom": 0, "magnetic_order": "none"}, "notes_on_the_results": {"notes": ["The plasma frequency is 3.35 eV along c, 3.25 along b and 3.07 along a, with a root mean square of 3.23. On their own k-mesh, these sums have 0.56 states per eV and atom at the Fermi level.", "The resistivity times λ is 14.8 × 10⁻¹⁶ Ω m² along c, 15.7 along a and 16.1 along b, with a harmonic mean of 15.5."]}, "run_times": {"this_property": ["r²SCAN single point with band energies, 3 runs (16 atoms, 240 k-points): from 13 s (bands at 88 k-points) to 80 s (bands at 320 k-points) on 16 vCPUs, summing to 2.0 min.", "BoltzTraP2, band interpolation and Boltzmann transport, 2 runs (16 atoms, 8 bands): 5 s (88 irreducible k-points) and 6 s (198 irreducible k-points) on 4 vCPUs (AMD EPYC).", "Together these used 33 vCPU-minutes."]}}